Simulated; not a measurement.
{"formula": "Ti3Mn4Si4", "space_group": "Immm", "property": "magnetocrystalline anisotropy and orbital moments", "method": {"name": "r²SCAN with spin–orbit coupling, in the projected form, by second variation, summed by tetrahedra, without the spins' canting", "program": "dft", "known_error": "On 20 ferromagnetic metals in our tests, given their measured structures and orders, it had the measured easy direction for 16 and the anisotropy constant within a factor of two for 10, but another order can reverse its sign. r²SCAN has no unique form for spins that can tilt. On 60 random magnets with small cells, in the DFT code but with smearing, older PAW data and coarser k-meshes, the spin–orbit part in its multicollinear form, which we trust less, differed from the projected form's by a median of 21%, and had the other sign for 6."}, "notes": ["These values belong to the calculated collinear order, which may well not be the real one, and another order would have others.", "The anisotropy is for 0 K, and includes the dipolar energy. We haven't tested the orbital moments against measurements.", "An element's sites are numbered as they come in the structure.", "The remaining notes are on the crystal's structure and ground state.", "r²SCAN can give a metal moments that are too large, or that the real one lacks, and can choose the wrong order."], "values": {"anisotropy_constant_MJ_per_m3": 0.16, "anisotropy_energy_meV_per_magnetic_atom": 0.039, "easy_axis": "a", "hard_axis": "c", "direction_is_clear_of_the_k_point_error": true, "orbital_moments_μB": {"spins along a": {"Ti2": -0.009, "Mn": 0.019}, "spins along b": {"Ti2": -0.005, "Mn": 0.015}}}, "structure": {"cell": {"a": 3.57, "b": 6.74, "c": 12.589}, "sites": [["Ti", "2a", 0, 0, 0], ["Ti", "4j", 0.5, 0, 0.3784], ["Mn", "8l", 0, 0.3033, 0.3255], ["Si", "4h", 0, 0.185, 0.5], ["Si", "4i", 0, 0, 0.2259]], "relaxed_in": "r²SCAN", "starting_structure": "a guess, made by putting other elements into a known structure and scaling its cell"}, "ground_state": {"method": "r²SCAN", "program": "dft", "energy_above_hull_meV_per_atom": 90, "magnetic_order": "antiferromagnetic"}, "notes_on_the_results": {"notes": ["In the calculated order, spins are parallel out to 4.26 Å, and opposed in all of the Mn–Mn pairs at 4.39 Å and in none at 4.45 Å. The real crystal's pattern can be another.", "Spin–orbit coupling is added to the collinear state by second variation. In r²SCAN the spin moments within atomic spheres are Ti2 ±0.39, Mn ±2.33, Si2 ±0.09 μB. The magnetic atoms are taken to be those of Mn.", "The easiest direction is a. Spins along b cost 0.0386 meV per magnetic atom more, and along c, the hardest, 0.0683. The barrier between the first two is K = 0.164 MJ/m³, to within about 0.005 from the k-points and how they are summed.", "In meV per magnetic atom, the energy along b less that along a is made of +0.0335 from spin–orbit coupling in second variation with smearing, +0.0026 from removing the smearing and +0.0026 from the dipolar fields between the atoms (without a sample's shape). Half the change in each element's spin–orbit energy is Ti −0.0055, Mn +0.0432, Si −0.0042. That splits what two elements cause together equally between them, and would add up to the first part if second order were exact.", "Orbital moments are means over a site's atoms, projected on orthogonalised (Löwdin) atomic orbitals, in second variation, and positive where parallel to the atom's spin.", "The dipolar part is summed over the spin density of the run without spin–orbit coupling. It leaves out each atom's field on itself, taking an atom to be all the points that lie nearest to it. With touching spheres as the atoms, it would be +0.0035 meV per magnetic atom, in place of +0.0026.", "In its projected form, r²SCAN sees the spin density only along the direction that is being tested, so a tilt of the spins away from that direction has no exchange field. Symmetry lets the spins cant when they lie along some of these directions. The projected form leaves out the energy of that canting, which can exceed the whole anisotropy, and reverse its sign.", "The finest k-mesh has 1,296 points. The directions' energies are summed on it by tetrahedra, which have no smearing but converge more slowly with the k-mesh. The density, the spin and orbital moments and the elements' shares have a Gaussian smearing of 0.1 eV. The PAW data and the cutoff, of 528 eV, are the defaults of the DFT code."]}, "run_times": {"this_property": ["r²SCAN single point (22 atoms, 162 k-points, spin-polarised): 50 s on 8 vCPUs (Intel Xeon).", "NumPy and SciPy, dipolar sum over the spin density: 13 s on 8 vCPUs (Intel Xeon).", "r²SCAN single point with force-theorem magnetic anisotropy, continued from the converged state (22 atoms, 162 k-points, 1,296-point k-mesh for the non-self-consistent bands, spin-polarised): 8.7 min on 8 vCPUs (Intel Xeon).", "Together these used 78 vCPU-minutes."]}}